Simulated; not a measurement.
{"property": "nucleation of a metal on a surface: a small cluster, flat against heaped", "metal": "Pd", "atoms": 3, "substrate": "Ir(111)", "series": ["Pd clusters on Ir(111), by the number of atoms", "Clusters of 3 atoms on Ir(111), by the metal", "Clusters of 3 Pd atoms, by the substrate"], "slab": "The slab was cut from the bulk crystal, and its lowest 32 atoms are held. Its cell has 64 atoms.", "method": "Plane-wave PAW DFT, with a dipole correction, a 3×3 k-mesh and 0.15 eV of Gaussian smearing, from which the energies are extrapolated to none. r²SCAN+rVV10 (cutoff 570 eV) chose the structures. RPBE (420 eV) and PBEsol (420 eV) relaxed those again wherever they give a value, with no wider search. Each of these has its own lattice constant. In the DFT code each final energy had a search for lower electronic states with collinear spins, which doesn't try every magnetic order. There is no spin–orbit, zero-point or thermal term, and no vibrations were calculated. The free atom is in each method's lowest state, which needn't be the real atom's.", "search": "The learned potentials PET-MAD-S v1.6.0 and PET-OMat-S v1.0.0 (with D3) relaxed 220 random, grown and altered starts, and any that split or came within 4.3 Å of its periodic image was dropped. r²SCAN+rVV10 at 450 eV on a 2×2 k-mesh shifted off Γ began to relax 9 of their low structures, and went on with 4, of which 2 had the full settings. A potential also chose some of the relaxations' steps, but every structure here ends on DFT's own forces (at most 0.06 eV/Å, or 0.08 in the other relaxed methods).", "definitions": "A cluster is heaped if an atom sits on top of others, or stands over 1.2 Å above one and clearly further from the slab, so an upright one counts. Any other is called flat, and can be tilted, puckered or even three-dimensional. Either may be a saddle. One under which a bond of the slab has parted counts apart, as reacted. Reactions, alloying and defects weren't searched for. But for their difference, the energies are of the lower of flat and heaped, and a positive binding is a gain.", "known_errors": "This method missed our own marks against measurements. In r²SCAN+rVV10, dimers' binding on metals had a median error of 47% (0.09 eV; always guessing the measured median gives 34%), too strong in 6 of 14, with the right sign in 10 of 11 changes over 0.1 eV. Lone atoms' binding, nearly all on metals, had a median error of 26% (0.53 eV; always guessing the measured median gives 15%), too strong in 21 of 26, with the right sign in 48 of 62 changes over 0.1 eV. Whether the flat cluster of six is the lower gave the observed wetting in 50 of 59 pairs, and wrongly said 'wets' in 9 and 'does not wet' in 0, while guessing that metals alone are wetted gets 50. No nitride, silica or passivated face was among these. A search of twice the effort from another seed, on 25 random pairs of this sort, ended over 0.1 eV lower for 8 of 129 structures and as much higher for 1 (by at most 1.2 eV, or 11% of that one's binding against free atoms). It found 6 forms that the first hadn't, and missed 3. With a denser mesh (and a metal one layer thicker) or a wider sheet, the binding per atom of 12 clusters of four against free atoms moved by at most 0.09 eV (2%). Heaped less flat moved by at most 0.11 eV (10% of its mean size), but for one case whose new search missed the lowest heap, by 2.0 eV.", "doubts": ["Bulk Pd is magnetic in r²SCAN+rVV10 and RPBE, which the real metal isn't."], "energies_eV": {"binding per atom, against lone adatoms": {"r²SCAN+rVV10": 0.18, "RPBE": 0.1, "PBEsol": 0.21}, "binding of the last atom, against a lone adatom": {"r²SCAN+rVV10": 0.36, "RPBE": 0.21, "PBEsol": 0.42}, "energy per atom over the bulk metal": {"r²SCAN+rVV10": 0.25, "RPBE": 0.05, "PBEsol": 0.27}, "binding per atom, against free atoms": {"r²SCAN+rVV10": 4.19, "RPBE": 3.04, "PBEsol": 4.18}}, "agreement_on_the_sign": {"binding per atom, against lone adatoms": "all 3 methods agree"}, "forms_not_found": {"heaped": "Of the heaped structures that r²SCAN+rVV10 followed, 1 became flat."}, "structures_in_r²SCAN+rVV10": {"surface_cell_ang": [[10.84, 0.0], [5.42, 9.39]], "flat": {"shape": "planar", "raised_atoms": 0, "distances_between_neighbours_ang": [2.78, 2.78, 2.78], "each_atom's_nearest_in_the_slab_ang": ["Ir 2.63, Ir 2.63, Ir 2.63", "Ir 2.63, Ir 2.63, Ir 2.63", "Ir 2.63, Ir 2.63, Ir 2.63"], "heights_over_the_clean_slab's_highest_atom_but_H_ang": [2.12, 2.12, 2.12], "largest_move_of_a_slab_atom_but_H_ang": 0.05, "bader_charge_e": 0.03, "atoms'_Hirshfeld_moments_muB": [0.0, 0.0, 0.0], "moment_of_the_cell_muB": 0.0, "work_function_eV": 4.68, "binding_within_the_cluster_lifted_off_and_frozen_eV": 3.54, "binding_of_that_frozen_cluster_to_the_slab_eV": 9.04, "distance_to_its_periodic_image_ang": 8.1, "atoms_from_its_middle_ang": ["Pd -1.39 -0.80 0.00", "Pd 0.00 1.61 0.00", "Pd 1.39 -0.80 0.00"], "nearest_slab_atoms_ang": ["Ir -2.74 -1.58 -2.11", "Ir 2.74 -1.58 -2.11", "Ir 0.00 3.17 -2.11", "Ir 1.39 0.80 -2.09", "Ir 0.00 -1.60 -2.09", "Ir -1.39 0.80 -2.09"]}}, "lone_adatom": {"binding_against_the_free_atom_eV": {"r²SCAN+rVV10": 4.01, "RPBE": 2.94, "PBEsol": 3.97}, "in_r²SCAN+rVV10": {"each_atom's_nearest_in_the_slab_ang": ["Ir 2.60, Ir 2.60, Ir 2.60"], "heights_over_the_clean_slab's_highest_atom_but_H_ang": [2.07], "largest_move_of_a_slab_atom_but_H_ang": 0.03, "bader_charge_e": 0.06, "atoms'_Hirshfeld_moments_muB": [0.0], "moment_of_the_cell_muB": 0.0, "work_function_eV": 5.04}}, "free_atom's_unpaired_electrons": {"r²SCAN+rVV10": 0.0, "RPBE": 0.0, "PBEsol": 0.0}, "bulk_metal_cohesive_energy_eV": {"r²SCAN+rVV10": 4.44, "RPBE": 3.09, "PBEsol": 4.44}, "clean_slab_in_r²SCAN+rVV10": {"work_function_eV": 5.57}, "other_runs": "Those of the lone adatom, the clean slab and the other references are in this pair's record of two atoms, and each smaller cluster's in its own.", "run_times": ["search for a cluster's structures on the learned potential PET-MAD-S v1.6.0 (67 atoms): 486 s on 8 vCPUs (AMD EPYC).", "search for a cluster's structures on the learned potential PET-OMat-S v1.0.0 (67 atoms): 216 s on 8 vCPUs (AMD EPYC).", "r²SCAN+rVV10 points of a first look at a cluster (first steps chosen on PET-MAD-S v1.6.0, corrected to them), in the DFT code, 4 runs (67 atoms): 17 to 23 s each on one H100.", "r²SCAN+rVV10 points of a first look at a cluster (first steps chosen on PET-OMat-S v1.0.0, corrected to them), in the DFT code, 5 runs (67 atoms): 16 to 19 s each on one H100.", "r²SCAN+rVV10 points that relax a cluster (first steps chosen on PET-MAD-S v1.6.0, corrected to them), in the DFT code (67 atoms): 43 s on one H100.", "r²SCAN+rVV10 points that relax a cluster, with the search for lower states (first steps chosen on PET-MAD-S v1.6.0, corrected to them), in the DFT code (67 atoms): 60 s on one H100.", "r²SCAN+rVV10 points that relax a cluster, with the search for lower states (first steps chosen on PET-OMat-S v1.0.0, corrected to them), in the DFT code (67 atoms): 70 s on one H100.", "RPBE points that relax a cluster, with the search for lower states (first steps chosen on PET-MAD-S v1.6.0, corrected to them), in the DFT code (67 atoms): 36 s on one H100.", "PBEsol points that relax a cluster, with the search for lower states (first steps chosen on PET-MAD-S v1.6.0, corrected to them), in the DFT code (67 atoms): 27 s on one H100.", "r²SCAN+rVV10 single points of a cluster lifted off its slab, with the search for lower states, in the DFT code (3 atoms): 13 s on one H100."]}